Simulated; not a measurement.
{"property": "energy of slip along a plane", "host": "ZnTe", "host_structure": "zinc-blende", "slip": "slip by 1/2[1 -1 0] on (1 1 1), in the shuffle set", "condition": "2×10²⁰ free holes per cm³", "series": ["The slip by 1/2[1 -1 0] on (1 1 1), in the shuffle set in zinc-blende ZnTe, by free carriers"], "definition": "It's the generalised stacking-fault energy: the excess over the perfect crystal, for each unit of area, as the crystal above a plane slips on that below. Its highest value is the unstable fault energy, and isn't a dislocation's Peierls barrier. On the straight path the atoms and the cell relax only along the normal. Its second half mirrors its first. On the free path they also relax sideways, at right angles to the vector. No atom relaxes along the vector, and the plane keeps its smallest cell, so a lower route may exist. The carriers have a uniform background of opposite charge in place of dopants, in the neutral crystal's lattice. The smearing weakens their binding, and a deep level can draw only on the carriers of this short cell.", "method": "r²SCAN, with plane waves and PAW, in a leaning periodic cell of 12 atoms with no vacuum, and one slip plane in its 21 Å. The learned potential PET-MAD mapped 165 shifts, up to 1.5 Å to either side of the straight path, in the unstrained neutral crystal. Its lowest route gave the free path's starts. The plane waves faded out smoothly about a cutoff of 360 eV, with Gaussian smearing of 0.1 eV, and energies are taken to zero width. It was relaxed on 9×9×1 (generalised) k-points, and its energy is on 19×19×2 (generalised). The DFT code's search for lower electronic states ran on each final structure, and included magnetic ones. HSE06, PBEsol and LDA repeated the highest points as single points on r²SCAN's structures, at 300, 300 and 300 eV. The structures were scaled by 0.992 for PBEsol and 0.981 for LDA, which brings the pure host to that functional's own volume. HSE06 took the coarser mesh, and its energies add r²SCAN's change from that to the finer one. There is no spin–orbit coupling, and no vibration or temperature. Neighbours are listed out to 3.23 Å, or to 1.22 times the nearest one's distance if that is more.", "known_errors": "The energy of slip hasn't been checked against measurements. Cells half as long again moved six curves' tops by 0.3% on average. A search on a wider grid, with about four times the points, found no lower unbroken path for any of 20 curves drawn at random. The effect of strain or of carriers hasn't been checked against measurements.", "geometry_r2SCAN": {"vector_in_the_printed_cells_ang": [2.162, -3.744, 0.0], "its_length_ang": 4.324, "gap_between_the_atomic_planes_ang": 2.648}, "straight_path": {"highest_energy_mJ_per_m2": {"r2SCAN": 763, "HSE06": 736, "PBEsol": 714, "LDA": 765}, "agreement": "The methods agree on the sign. They span 51, or 7% of their mean size.", "its_share_of_the_vector": 0.5, "steepest_slope_r2SCAN_GPa": 6.02, "curve_r2SCAN": {"share_of_the_vector": [0.062, 0.125, 0.188, 0.25, 0.312, 0.375, 0.438, 0.5], "energy_mJ_per_m2": [17.4, 70.2, 159, 284, 438, 596, 718, 763], "restoring_stress_GPa": [1.3, 2.62, 3.98, 5.23, 5.97, 5.44, 3.21, 0.0], "expansion_along_the_normal_ang": [0.01, 0.0, -0.01, -0.01, 0.0, 0.03, 0.09, 0.11], "shortest_distance_across_the_plane_ang": ["Zn–Te 2.65", "Zn–Te 2.67", "Zn–Te 2.71", "Zn–Te 2.77", "Zn–Te 2.87", "Zn–Te 3.03", "Zn–Te 3.23", "Zn–Te 3.42"]}, "at_the_highest_point_r2SCAN": {"on_the_coarser_mesh_mJ_per_m2": 761, "nearest_inequivalent_atoms": [{"element": "Zn", "height_ang": -4.89, "neighbours_ang": "3 Te at 2.642, 1 Te at 2.673", "bader_charge_e": 0.6}, {"element": "Te", "height_ang": -2.22, "neighbours_ang": "3 Zn at 2.653, 1 Zn at 2.673", "bader_charge_e": -0.55}, {"element": "Zn", "height_ang": -1.32, "neighbours_ang": "3 Te at 2.653", "bader_charge_e": 0.66}, {"element": "Te", "height_ang": 1.32, "neighbours_ang": "3 Zn at 2.673", "bader_charge_e": -0.69}, {"element": "Zn", "height_ang": 2.28, "neighbours_ang": "1 Te at 2.653, 3 Te at 2.673", "bader_charge_e": 0.6}, {"element": "Te", "height_ang": 4.93, "neighbours_ang": "3 Zn at 2.645, 1 Zn at 2.653", "bader_charge_e": -0.58}], "cell_ang": [[4.323, 0.0, 0.0], [2.162, 3.744, 0.0], [-1.081, 1.872, 21.289]], "atoms_ang": ["Te 2.162 3.744 1.279", "Zn 2.162 1.248 2.147", "Te 2.162 1.248 4.812", "Zn 4.323 2.496 5.678", "Te 4.323 2.496 8.351", "Zn 2.162 3.744 9.249", "Te 3.243 1.872 11.893", "Zn 1.081 3.120 12.850", "Te 1.081 3.120 15.503", "Zn 3.243 4.368 16.377", "Te 3.243 4.368 19.036", "Zn 3.243 1.872 19.909"]}}, "free_path": {"highest_energy_mJ_per_m2": {"r2SCAN": 681, "HSE06": 664, "PBEsol": 633, "LDA": 675}, "agreement": "The methods agree on the sign. They span 48, or 7% of their mean size.", "its_share_of_the_vector": 0.5, "curve_r2SCAN": {"share_of_the_vector": [0.062, 0.125, 0.188, 0.25, 0.312, 0.375, 0.438, 0.5, 0.562, 0.625, 0.688, 0.75, 0.812, 0.875, 0.938], "energy_mJ_per_m2": [17.4, 69.7, 156, 274, 411, 547, 646, 681, 646, 547, 411, 274, 156, 69.7, 17.4], "restoring_stress_GPa": [1.29, 2.58, 3.79, 4.81, 5.22, 4.53, 2.54, 0.0, -2.54, -4.53, -5.22, -4.81, -3.79, -2.58, -1.29], "expansion_along_the_normal_ang": [0.0, 0.0, -0.02, -0.03, -0.04, -0.05, -0.04, -0.04, -0.04, -0.05, -0.04, -0.03, -0.02, 0.0, 0.0], "move_to_the_side_ang": [0.0, -0.06, -0.13, -0.2, -0.33, -0.49, -0.64, -0.7, -0.64, -0.49, -0.33, -0.2, -0.13, -0.06, 0.0], "shortest_distance_across_the_plane_ang": ["Zn–Te 2.65", "Zn–Te 2.67", "Zn–Te 2.70", "Zn–Te 2.76", "Zn–Te 2.85", "Zn–Te 2.99", "Zn–Te 3.18", "Zn–Te 3.37", "Zn–Te 3.18", "Zn–Te 2.99", "Zn–Te 2.85", "Zn–Te 2.76", "Zn–Te 2.70", "Zn–Te 2.67", "Zn–Te 2.65"]}, "at_the_highest_point_r2SCAN": {"on_the_coarser_mesh_mJ_per_m2": 680, "nearest_inequivalent_atoms": [{"element": "Zn", "height_ang": -4.8, "neighbours_ang": "2 Te at 2.640, 1 Te at 2.647, 1 Te at 2.671", "bader_charge_e": 0.6}, {"element": "Te", "height_ang": -2.13, "neighbours_ang": "1 Zn at 2.610, 2 Zn at 2.662, 1 Zn at 2.671", "bader_charge_e": -0.55}, {"element": "Zn", "height_ang": -1.26, "neighbours_ang": "1 Te at 2.610, 2 Te at 2.662", "bader_charge_e": 0.67}, {"element": "Te", "height_ang": 1.26, "neighbours_ang": "1 Zn at 2.649, 2 Zn at 2.695", "bader_charge_e": -0.7}, {"element": "Zn", "height_ang": 2.23, "neighbours_ang": "2 Te at 2.649, 2 Te at 2.695", "bader_charge_e": 0.61}, {"element": "Te", "height_ang": 4.88, "neighbours_ang": "4 Zn at 2.646", "bader_charge_e": -0.58}], "cell_ang": [[4.323, 0.0, 0.0], [2.162, 3.744, 0.0], [-1.688, 1.522, 21.146]], "atoms_ang": ["Te 2.220 3.778 1.351", "Zn 2.219 1.281 2.219", "Te 2.228 1.287 4.882", "Zn 4.395 2.537 5.749", "Te 4.306 2.486 8.418", "Zn 2.112 3.716 9.292", "Te 2.668 1.541 11.809", "Zn 0.478 2.772 12.784", "Te 0.536 2.806 15.432", "Zn 2.699 4.054 16.307", "Te 2.697 4.053 18.964", "Zn 2.696 1.557 19.838"]}}, "perfect_crystal_r2SCAN": {"space_group": "F-43m (216)", "unstrained_cell_to_which_the_indices_refer": {"a_ang": 6.114, "b_ang": 6.114, "c_ang": 6.114, "alpha": 90.0, "beta": 90.0, "gamma": 90.0}, "bulk_modulus_at_fixed_shape_and_sites_GPa": 50, "unstrained_gap_eV": 1.8, "atoms": [{"element": "Te", "neighbours_ang": "4 Zn at 2.648", "bader_charge_e": -0.6}, {"element": "Zn", "neighbours_ang": "4 Te at 2.648", "bader_charge_e": 0.61}]}, "run_times": ["r²SCAN relaxation of the perfect crystal, in the DFT code (2 atoms): 9 s on 8 vCPUs (AMD EPYC).", "a search of paths of slip on the learned potential PET-MAD (8 atoms): 22 s on 16 vCPUs (AMD EPYC).", "r²SCAN single points of the perfect crystal, in the DFT code (12 atoms): 157 s on 8 vCPUs (Intel Xeon).", "r²SCAN relaxations and single points along a slip, in the DFT code, 3 runs (12 atoms): 160 to 2,909 s each on 16 vCPUs (Intel Xeon 6975P-C).", "HSE06 single points on r²SCAN's structures, in the DFT code (12 atoms): 362 s on 16 vCPUs (AMD EPYC 9755).", "PBEsol search for the perfect crystal's volume, in the DFT code (2 atoms): 5 s on 8 vCPUs (AMD EPYC).", "PBEsol single points on r²SCAN's structures, in the DFT code (12 atoms): 149 s on 16 vCPUs (Intel Xeon 6975P-C).", "LDA search for the perfect crystal's volume, in the DFT code (2 atoms): 3 s on 8 vCPUs (AMD EPYC).", "LDA single points on r²SCAN's structures, in the DFT code (12 atoms): 134 s on 16 vCPUs (AMD EPYC 9755)."]}